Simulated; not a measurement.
{"property": "local vibrational modes of a defect", "host": "zinc-blende InP", "formula": "InP", "defect": "B on a site of In paired with an interstitial H", "symbol": "B_In–H_i", "charge": "-1", "space_group_of_the_host": "F-43m", "series": ["Local modes of an interstitial H paired with another defect, in zinc-blende InP", "Local modes of B_In–H_i in zinc-blende InP, by charge", "Local modes of B_In–H_i(-1) across hosts"], "method": "Every value is calculated by DFT, and not measured, in the plane-wave PAW program VASP 6.6.1, and is in the meta-GGA r²SCAN unless it's under another method's name. The cell has 64 sites, on the lattice of r²SCAN in our DFT code, with a shifted 2×2×2 k-mesh, a cutoff of 500 eV and the PAW files B_GW, H_GW, In_d and P_GW. Its charge has a uniform background, and its forces no correction for that. Each run began with a rough one in PBEsol, from neutral atoms, whose mismatch in charge can set off a BRMIX warning there. The form and spin that it starts from were the lowest at this charge in HSE06, in a search of many sites, shapes and spins in our DFT code, on an earlier build, in which this charge is stable for some Fermi levels. That leaves out states whose carrier spreads into the host's bands. Such a search misses a lower form in about 4% of cases. r²SCAN relaxed that start, and moved each light atom (H#2 and B#1) by ±0.02 Å along three axes. The other force constants began as the perfect supercell's in r²SCAN, with guessed springs for new bonds. Those that a local mode needs were then calculated, by further moves along it, until at least 95% of it lay along calculated moves. That analysis is by our own code. To compare methods, r²SCAN, the screened hybrid HSE06 and the GGAs PBEsol and RPBE were each set to relax the defect in a cell of 64 sites with one k-point, and to move it there along the highest of those modes, up to three (only the highest of a degenerate set), allowing for a small change in their shape. All keep that one lattice. Each method's own would change its values. A stretch's anharmonic levels solve Schrödinger's equation on r²SCAN's curve along that mode alone. That leaves out its coupling to bends, rotation and the neighbours' own motion, which matters most for H between two atoms or in a strong hydrogen bond. There is no dispersion term, spin–orbit coupling, temperature or zero-point expansion of the lattice.", "lab_check": "For modes of H, r²SCAN passed a check against 43 measured lines, mostly stretches, in Si, Ge, III–V and II–VI compounds and oxides. Taking the anharmonic fundamental where one is given, it was 3.3% off on average and 12% at worst, and its changes between defects in one host were 15% off, with the right sign in all 61 that were over 3%. Ten of those stretches have only a harmonic value, which was 5% too high on average. With the same anharmonic shifts, HSE06 was about 4% off (mostly too high), PBEsol 6% (mostly too low) and RPBE 3%. For modes of heavier atoms, r²SCAN passed a check against 45 measured lines in semiconductors, with none in an oxide. It found no mode for one. Its harmonic values of the rest were 2.0% off on average and 9% at worst, and its changes between defects in one host were 8% off, with the right sign in 269 of the 270 that were over 3%. HSE06 was about 2% off, and PBEsol and RPBE 3 to 4% too low. Over both H and heavier atoms, 45 isotope shifts were 4.6% off. Most of the measured lines were read in abstracts, reviews and tables, and no mode in a gap of the host's bands was among them.", "known_error": "No larger cell was tried in this host. In silicon, a cell of this size with this k-mesh mostly gave wavenumbers up to 3% lower than one of 216 sites, and another structure for H beside Pt or Ag. Harder PAW files at 950 eV changed 115 defects' modes by 0.5% on average and 7% at most. Moving every atom changed three defects' by at most 0.2%. A mode near a band's edge can count as local in one cell and not in another, and one can be missed if it's weakly localised, above all in a gap, or if it lies mostly on a displaced neighbour. Under 1,000 cm⁻¹ HSE06's values, which come from its forces, are now and then rough. ", "definitions": "A local mode here lies outside the perfect crystal's phonon bands (over 1% above their top, or in a gap and 2.5% clear of them), and has at least 30% of its kinetic energy on the light atoms and their neighbours. The defect's other atoms may have modes of their own, which are given apart, and only where they were calculated and lie over 2% above the bands. The point group is that of the atoms within about 3 Å of the defect, to 0.05 Å. Modes that it makes degenerate are given as one, at their mean, since the cell's shape and its k-points can split them, and can lower the point group too. Wavenumbers are harmonic unless they're called anharmonic, and are for each element's commonest isotope. Whether a mode shows in infrared absorption or Raman scattering isn't calculated. A light atom's force constants and own wavenumbers are with every other atom held, along its three principal axes, and aren't lines of a spectrum. Its quartiles are those of the wavenumbers among which its kinetic energy along that axis is shared once all atoms move. Inside the host's bands these are rough, since they rest mostly on the perfect crystal's force constants, and are no sharp lines. A small v is a vacancy.", "notes": ["In the run with a net spin of 2 μB the energy stopped changing before the density was self-consistent, so that energy is rough."], "structure_in_r²SCAN": {"shape": "One B lies between the sites, with 1 H at 1.21 Å and 3 P at 2.07 Å. One H lies between the sites, with 1 B at 1.21 Å, 3 P at 2.53 Å and 3 In at 2.64 Å. A 4-fold site of In is empty, 1.11 Å from the B and 2.32 Å from the H. Those two atoms are 1.21 Å apart.", "point_group": "C3v", "atoms_Å": {"B#1": "0.000 0.000 0.000", "H#2": "-0.698 -0.696 -0.698", "P#3": "-0.687 -0.686 1.831", "P#4": "-0.686 1.831 -0.687", "P#5": "1.832 -0.686 -0.687", "P#6": "-3.787 -3.787 -3.787", "P#7": "-0.806 -3.741 -6.807", "P#8": "-3.741 -0.807 -6.806", "P#9": "-3.741 -6.806 -0.807"}, "largest_force_left_eV/Å": 0.007}, "electrons_in_r²SCAN": {"net_spin_μB": 0, "least_gap_within_one_spin_at_the_k_point_eV": 1.7, "energies_of_other_net_spins_above_it_unrelaxed_with_64_sites_and_one_k_point_eV": {"2 μB": 1.75}}, "top_of_the_host's_phonon_bands_in_r²SCAN": "341 cm⁻¹, from the force constants of a perfect cell of 216 sites. Those lack the long-range field of the longest longitudinal optical waves, which may lie higher, or in a gap. Without that field a gap among the optical bands can also close, and a mode in it then isn't listed.", "local_modes": [{"r²SCAN_wavenumber_cm⁻¹": 2404, "degeneracy": 1, "lies": "604% above the host's phonon bands", "motion": "It mainly stretches B#1–H#2.", "shares_of_its_kinetic_energy": {"H#2": 0.92, "B#1": 0.08}, "moves_for_a_longest_of_1": {"B#1": "0.05 0.05 0.05", "H#2": "-0.58 -0.58 -0.58"}, "changes_of_bonds_with_those_moves": {"B#1–H#2": 1.09}, "direction_of_H#2's_move": "0° from a ⟨111⟩ direction", "isotopes_in_r²SCAN": [{"change": "D in place of H at H#2", "wavenumber_cm⁻¹": 1767, "shift_cm⁻¹": -637.1, "ratio_of_H's_to_D's": 1.361}, {"change": "¹⁰B in place of ¹¹B at B#1", "wavenumber_cm⁻¹": 2413, "shift_cm⁻¹": 9.3}], "anharmonic_in_r²SCAN": {"fundamental_cm⁻¹": 2284, "change_from_the_harmonic_%": -5.0, "first_overtone_cm⁻¹": 4449, "fundamental_with_D_cm⁻¹": 1702, "ratio_of_H's_to_D's": 1.342, "change_in_B#1–H#2_in_Å_and_energy_in_eV": ["-0.314 1.809", "-0.157 0.326", "0.000 0.000", "0.157 0.182", "0.314 0.559", "0.471 0.981", "0.627 1.381"]}, "by_method_with_64_sites_and_one_k_point_cm⁻¹": {"r²SCAN": 2402, "HSE06": 2412, "PBEsol": 2296, "RPBE": 2362}, "methods'_range_as_%_of_their_mean": 4.9}, {"r²SCAN_wavenumber_cm⁻¹": 998, "degeneracy": 2, "split_in_this_cell_into_cm⁻¹": [998, 998], "lies": "192% above the host's phonon bands", "motion": "H#2 moves across its bond to B#1: a bend, or wag.", "shares_of_its_kinetic_energy": {"H#2": 0.97}, "isotopes_in_r²SCAN": [{"change": "D in place of H at H#2", "wavenumber_cm⁻¹": 716, "shift_cm⁻¹": -281.9, "ratio_of_H's_to_D's": 1.394}], "by_method_with_64_sites_and_one_k_point_cm⁻¹": {"r²SCAN": 992, "HSE06": 981, "PBEsol": 907, "RPBE": 945}, "methods'_range_as_%_of_their_mean": 8.9}, {"r²SCAN_wavenumber_cm⁻¹": 530, "degeneracy": 2, "split_in_this_cell_into_cm⁻¹": [530, 530], "lies": "55% above the host's phonon bands", "shares_of_its_kinetic_energy": {"B#1": 0.81, "P#4": 0.06, "P#3": 0.06, "P#5": 0.06}, "isotopes_in_r²SCAN": [{"change": "¹⁰B in place of ¹¹B at B#1", "wavenumber_cm⁻¹": 551, "shift_cm⁻¹": 21.0}], "by_method_with_64_sites_and_one_k_point_cm⁻¹": {"r²SCAN": 537, "HSE06": 560, "PBEsol": 550, "RPBE": 557}, "methods'_range_as_%_of_their_mean": 4.2}, {"r²SCAN_wavenumber_cm⁻¹": 415, "degeneracy": 1, "lies": "22% above the host's phonon bands", "shares_of_its_kinetic_energy": {"B#1": 0.65, "P#3": 0.1, "P#5": 0.1, "P#4": 0.09, "H#2": 0.05}, "moves_for_a_longest_of_1": {"B#1": "-0.58 -0.58 -0.58", "H#2": "-0.55 -0.55 -0.55", "P#3": "0.03 0.03 0.23", "P#4": "0.03 0.22 0.03", "P#5": "0.23 0.03 0.03"}, "changes_of_bonds_with_those_moves": {"B#1–P#5": 0.31, "B#1–P#4": 0.31, "B#1–P#3": 0.31}, "direction_of_B#1's_move": "0° from a ⟨111⟩ direction", "isotopes_in_r²SCAN": [{"change": "D in place of H at H#2", "wavenumber_cm⁻¹": 405, "shift_cm⁻¹": -10.3, "ratio_of_H's_to_D's": 1.026}, {"change": "¹⁰B in place of ¹¹B at B#1", "wavenumber_cm⁻¹": 429, "shift_cm⁻¹": 13.4}]}, {"r²SCAN_wavenumber_cm⁻¹": 287, "degeneracy": 2, "split_in_this_cell_into_cm⁻¹": [287, 286], "lies": "in the gap between the host's phonon bands, from 179 to 295 cm⁻¹", "motion": "It's mostly a motion of other atoms, with under a tenth of its kinetic energy on H#2 and B#1.", "shares_of_its_kinetic_energy": {"P#5": 0.12, "P#3": 0.11, "P#4": 0.1, "P#7": 0.05, "P#8": 0.05, "P#6": 0.05, "P#9": 0.03}}, {"r²SCAN_wavenumber_cm⁻¹": 284, "degeneracy": "unclear, as this cell splits it from a partner, or mixes it with another mode, or its partner was missed", "lies": "in the gap between the host's phonon bands, from 179 to 295 cm⁻¹", "motion": "It's mostly a motion of other atoms, with under a tenth of its kinetic energy on H#2 and B#1.", "shares_of_its_kinetic_energy": {"P#3": 0.19, "P#7": 0.14, "P#9": 0.11, "P#4": 0.07, "P#8": 0.06, "P#6": 0.04, "P#5": 0.03}, "moves_for_a_longest_of_1": {"B#1": "0.03 0.10 -0.27", "H#2": "0.12 0.26 -0.51", "P#3": "-0.49 -0.62 -0.61", "P#4": "0.28 0.33 0.44", "P#5": "0.16 0.36 -0.04", "P#6": "-0.20 -0.11 0.37", "P#7": "-0.24 -0.66 0.52", "P#8": "-0.39 -0.29 0.30", "P#9": "0.55 -0.53 -0.02"}, "changes_of_bonds_with_those_moves": {"B#1–P#4": -0.11, "B#1–P#3": 0.11}}, {"r²SCAN_wavenumber_cm⁻¹": 274, "degeneracy": 1, "lies": "in the gap between the host's phonon bands, from 179 to 295 cm⁻¹", "shares_of_its_kinetic_energy": {"P#4": 0.26, "P#3": 0.18, "P#5": 0.17, "B#1": 0.12}, "moves_for_a_longest_of_1": {"B#1": "-0.55 -0.60 -0.58", "H#2": "-0.53 -0.63 -0.56", "P#3": "-0.41 -0.46 -0.41", "P#4": "-0.52 -0.50 -0.51", "P#5": "-0.38 -0.41 -0.44", "P#6": "-0.03 -0.05 -0.05", "P#7": "0.00 0.00 -0.07", "P#8": "-0.06 -0.02 -0.01", "P#9": "-0.04 -0.03 -0.02"}, "isotopes_in_r²SCAN": [{"change": "¹⁰B in place of ¹¹B at B#1", "wavenumber_cm⁻¹": 275, "shift_cm⁻¹": 1.4}]}, {"r²SCAN_wavenumber_cm⁻¹": 227, "degeneracy": 2, "split_in_this_cell_into_cm⁻¹": [227, 227], "lies": "in the gap between the host's phonon bands, from 179 to 295 cm⁻¹", "shares_of_its_kinetic_energy": {"P#3": 0.21, "P#4": 0.21, "P#5": 0.2, "B#1": 0.12}, "isotopes_in_r²SCAN": [{"change": "¹⁰B in place of ¹¹B at B#1", "wavenumber_cm⁻¹": 228, "shift_cm⁻¹": 1.2}]}], "light_atoms_in_r²SCAN": [{"atom": "H#2", "neighbours_Å": {"B#1": 1.208}, "principal_axes": [{"axis": "-0.58 -0.58 -0.58", "force_constant_eV/Å²": 19.8, "own_wavenumber_cm⁻¹": 2311, "quartiles_cm⁻¹": [2400, 2400, 2400]}, {"axis": "0.46 -0.81 0.35", "force_constant_eV/Å²": 3.61, "own_wavenumber_cm⁻¹": 987, "quartiles_cm⁻¹": [1000, 1000, 1000]}, {"axis": "-0.68 -0.06 0.74", "force_constant_eV/Å²": 3.61, "own_wavenumber_cm⁻¹": 987, "quartiles_cm⁻¹": [1000, 1000, 1000]}], "harmonic_zero_point_energy_saved_by_D_meV": 76}, {"atom": "B#1", "neighbours_Å": {"H#2": 1.208, "P#5": 2.073, "P#4": 2.073, "P#3": 2.073}, "principal_axes": [{"axis": "-0.58 -0.58 -0.58", "force_constant_eV/Å²": 23.7, "own_wavenumber_cm⁻¹": 765, "quartiles_cm⁻¹": [330, 420, 420]}, {"axis": "-0.79 0.23 0.56", "force_constant_eV/Å²": 10.1, "own_wavenumber_cm⁻¹": 499, "quartiles_cm⁻¹": [530, 530, 530]}, {"axis": "0.19 -0.78 0.59", "force_constant_eV/Å²": 10.1, "own_wavenumber_cm⁻¹": 499, "quartiles_cm⁻¹": [530, 530, 530]}]}], "bonds_by_method_with_64_sites_and_one_k_point_Å": {"B#1–H#2": {"r²SCAN": 1.208, "HSE06": 1.212, "PBEsol": 1.229, "RPBE": 1.217}}, "host_crystal": {"primitive_cell_Å": ["2.9534 -2.9534 0.0000", "-2.9534 0.0000 -2.9533", "2.9534 2.9534 0.0000"], "supercell_matrices": {"64 sites": [[-2, -4, -2], [-2, 0, 2], [-2, 0, -2]]}}, "run_times": ["r²SCAN relaxation, force constants and local modes, in VASP, in the small cell, on a 2×2×2 k-mesh (65 atoms): 19,397 s on 32 vCPUs (Intel Xeon).", "r²SCAN relaxation and displacements, in VASP, in the small cell (65 atoms): 1,683 s on 16 vCPUs (AMD EPYC).", "HSE06 relaxation and displacements, in VASP, in the small cell (65 atoms): 2,363 s on 32 vCPUs (AMD EPYC).", "PBEsol relaxation and displacements, in VASP, in the small cell (65 atoms): 612 s on 16 vCPUs (AMD EPYC).", "RPBE relaxation and displacements, in VASP, in the small cell (65 atoms): 954 s on 16 vCPUs (Intel Xeon).", "r²SCAN single point at another spin, in VASP, in the small cell (65 atoms): 155 s on 16 vCPUs (Intel Xeon)."]}